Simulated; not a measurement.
{"material": "amorphous Si₆₉Sr₁₈Y₁₃ oxynitride with 5% N", "family": "silicate, aluminate and oxynitride glasses", "design": {"Al": 0, "Mg": 0, "Sr": 18, "La": 0, "Y": 13, "Sc": 0, "Ta": 0, "Ti": 0, "nitrogen": 5}, "nominal_atomic_percent": {"Si": 25.44, "Sr": 6.64, "Y": 4.79, "O": 59.97, "N": 3.16}, "method": "One small cell of this glass, which a learned potential quenched from the melt. r²SCAN in the DFT code relaxed the atoms without spin, in a cell whose volume the potential had set, and HSE06 was run on the result. A gap lies between a cell's highest filled and lowest empty levels at Γ, so tail and defect states count. The formation energy is from the elements' crystals and O₂ and N₂ molecules, with no correction. The quench is many orders of magnitude faster than any real melt's, and the glass has no hydrogen or pores, so a deposited film may be denser or lighter. This composition may crystallise, unmix or lose nitrogen when it is really melted.", "check_against_measurements": "None of these values has been checked against measurements.", "atoms_in_the_cell": {"N": 3, "O": 48, "Si": 20, "Sr": 5, "Y": 5}, "shows_crystalline_order": false, "formation_energy_ev_per_atom": -3.005, "r2scan_gap_ev": 3.975, "hse06_gap_ev": 4.872, "relaxation": {"converged": true, "steps": 8, "energy_change_ev": -0.098, "largest_force_left_ev_per_angstrom": 0.049}, "structure_from_the_learned_potential": {"cubic_cell_side_angstrom": 10.545, "positions_angstrom": {"N": [[4.984, 7.584, 7.519], [3.344, 4.978, 1.5], [9.542, 1.022, 5.845]], "O": [[9.979, 2.334, 8.181], [6.692, 3.982, 4.412], [8.935, 10.014, 10.427], [5.924, 5.041, 2.294], [10.528, 1.832, 0.62], [3.152, 6.095, 6.354], [2.877, 3.47, 8.029], [7.468, 8.428, 6.845], [1.516, 4.049, 10.229], [7.561, 1.306, 7.869], [4.981, 1.899, 7.269], [6.958, 8.408, 9.443], [10.016, 1.945, 3.302], [5.465, 2.457, 2.556], [6.6, 10.052, 1.093], [0.651, 5.888, 8.643], [3.856, 9.481, 0.205], [7.861, 5.82, 6.068], [8.2, 3.382, 6.508], [4.727, 9.723, 3.289], [7.845, 0.318, 3.707], [1.069, 10.237, 9.605], [9.422, 4.804, 10.388], [7.97, 3.505, 2.02], [7.984, 7.991, 1.397], [4.466, 7.383, 4.474], [2.11, 9.067, 3.706], [0.4, 9.051, 1.382], [5.855, 1.491, 9.823], [1.59, 0.658, 2.364], [3.444, 8.997, 5.81], [5.657, 4.589, 6.725], [1.739, 5.765, 3.607], [10.187, 8.038, 9.506], [0.785, 6.065, 1.037], [3.134, 2.233, 0.374], [9.824, 7.321, 6.791], [5.57, 10.067, 8.019], [1.5, 8.286, 7.614], [8.305, 7.747, 4.426], [2.744, 7.579, 1.786], [10.328, 9.986, 3.825], [1.522, 3.246, 2.23], [2.959, 2.784, 5.569], [5.106, 7.112, 1.056], [5.337, 4.868, 10.146], [3.255, 7.234, 9.679], [2.58, 0.902, 7.585]], "Si": [[7.057, 4.406, 5.972], [0.557, 1.928, 2.106], [3.75, 7.888, 0.532], [8.355, 7.355, 5.976], [8.858, 1.961, 7.033], [2.512, 3.584, 0.959], [7.595, 9.079, 0.259], [0.975, 9.748, 2.733], [0.379, 5.252, 10.178], [4.053, 7.428, 6.132], [10.469, 9.407, 10.381], [4.964, 5.46, 1.032], [0.255, 7.424, 8.126], [6.291, 8.56, 7.956], [6.592, 3.563, 2.791], [3.686, 8.858, 4.128], [3.396, 2.263, 7.029], [9.295, 0.754, 4.216], [2.089, 6.107, 2.094], [5.99, 1.115, 8.278]], "Sr": [[8.864, 5.861, 2.043], [1.011, 10.088, 6.031], [1.214, 4.644, 6.152], [4.063, 4.585, 4.286], [8.32, 2.527, 10.352]], "Y": [[4.823, 0.837, 1.16], [6.948, 9.054, 3.138], [3.197, 9.304, 8.573], [4.289, 5.357, 8.303], [1.298, 1.901, 9.274]]}}, "structure_relaxed_by_dft": {"cubic_cell_side_angstrom": 10.545, "positions_angstrom": {"N": [[4.968, 7.559, 7.525], [3.352, 4.985, 1.507], [9.558, 1.059, 5.836]], "O": [[9.974, 2.337, 8.186], [6.67, 3.927, 4.423], [8.935, 9.986, 10.415], [5.928, 5.081, 2.326], [10.518, 1.861, 0.61], [3.129, 6.074, 6.378], [2.872, 3.464, 8.024], [7.454, 8.402, 6.856], [1.525, 4.043, 10.233], [7.564, 1.302, 7.869], [4.982, 1.91, 7.24], [6.924, 8.437, 9.446], [10.031, 1.969, 3.292], [5.479, 2.494, 2.488], [6.607, 10.067, 1.1], [0.683, 5.877, 8.636], [3.858, 9.476, 0.207], [7.825, 5.822, 5.982], [8.183, 3.39, 6.528], [4.742, 9.691, 3.308], [7.87, 0.369, 3.686], [1.07, 10.223, 9.621], [9.444, 4.826, 10.36], [7.992, 3.564, 2.041], [7.974, 7.992, 1.394], [4.415, 7.331, 4.475], [2.117, 9.077, 3.697], [0.392, 9.054, 1.398], [5.825, 1.479, 9.788], [1.587, 0.67, 2.339], [3.429, 8.975, 5.808], [5.645, 4.587, 6.721], [1.742, 5.777, 3.618], [10.214, 8.001, 9.536], [0.808, 6.054, 1.037], [3.146, 2.233, 0.371], [9.797, 7.273, 6.834], [5.556, 10.064, 7.973], [1.468, 8.295, 7.603], [8.358, 7.81, 4.451], [2.748, 7.579, 1.802], [10.347, 10.017, 3.831], [1.536, 3.256, 2.223], [2.919, 2.745, 5.58], [5.092, 7.113, 1.032], [5.353, 4.852, 10.17], [3.226, 7.236, 9.687], [2.585, 0.89, 7.615]], "Si": [[7.045, 4.396, 5.963], [0.564, 1.95, 2.093], [3.739, 7.887, 0.532], [8.353, 7.348, 5.983], [8.855, 1.967, 7.033], [2.53, 3.588, 0.958], [7.585, 9.082, 0.262], [0.981, 9.769, 2.731], [0.403, 5.249, 10.176], [4.025, 7.405, 6.138], [10.466, 9.389, 10.39], [4.983, 5.469, 1.045], [0.253, 7.404, 8.141], [6.272, 8.561, 7.951], [6.603, 3.598, 2.79], [3.688, 8.827, 4.124], [3.388, 2.248, 7.041], [9.315, 0.786, 4.21], [2.1, 6.105, 2.108], [5.988, 1.109, 8.241]], "Sr": [[8.894, 5.868, 1.993], [1.043, 10.117, 6.004], [1.205, 4.582, 6.199], [4.055, 4.521, 4.297], [8.302, 2.578, 10.355]], "Y": [[4.838, 0.853, 1.137], [6.998, 9.09, 3.165], [3.166, 9.279, 8.592], [4.306, 5.335, 8.325], [1.288, 1.897, 9.294]]}}, "run_times": ["a learned potential's quench at 7 K/ps in LAMMPS, 4 melts to a run, 4 runs (399 to 401 atoms): 3,774 to 4,177 s each on 4 vCPUs (AMD EPYC).", "a learned potential's quench of 6 small cells in LAMMPS (79 atoms): 237 s on 4 vCPUs (AMD EPYC).", "r²SCAN relaxation, 6 runs (79 to 81 atoms): 29 to 76 s each on 16 vCPUs (AMD EPYC).", "r²SCAN single point, 6 runs (79 to 81 atoms): 6 to 17 s each on 16 vCPUs (AMD EPYC, Intel Xeon).", "HSE06 single point, 6 runs (79 to 81 atoms): 12 to 36 s each on 16 vCPUs (AMD EPYC, Intel Xeon)."]}